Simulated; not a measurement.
{"series": "Adsorption of the hydrides of C, N, O and F on a free sheet of graphene", "what_changes": "the element", "about": "These values are gathered from the members' own records, and the series may have further members that aren't given here. A pair of members is compared in the methods that have both. The methods disagree on it if two put it in opposite orders, each by more than any stated margin, and it's otherwise too close to tell if one is within that margin. Signs are counted likewise. A percentage is null where the mean size is within the margin. Agreement between methods doesn't show that they're right.", "quantities": [{"quantity": "adsorption energy, in eV", "methods_and_checks": ["Plane-wave PAW DFT, with one adsorbate in a periodic slab's cell. A learned potential proposed the poses, r²SCAN+rVV10 relaxed the best, and the other functionals took its lowest structure, which they relaxed again on metals and left as it was elsewhere, so another form may be lower in them. Each value is for the lowest structure found in which the adsorbate stays whole, counted from the clean slab and the free adsorbate, and is negative for binding. A member that reacted in every start, or in effect in its lowest structure, is missing. Reactions weren't searched for and no barrier was calculated, so a member with no remark on a lower product may be only metastable too. Members can also differ in their cell, as each one's coverage shows, and unlike surfaces in their slab's thickness and in how fully they're ended."], "members": [{"member": "CH4", "note": "0.8 per nm²; no bond to the surface", "r²SCAN+rVV10": -0.13, "rev-vdW-DF2": -0.13, "RPBE-D3": -0.14}, {"member": "NH3", "note": "0.8 per nm²; no bond to the surface", "r²SCAN+rVV10": -0.14, "rev-vdW-DF2": -0.13, "RPBE-D3": -0.14}, {"member": "H2O", "note": "0.8 per nm²; no bond to the surface", "r²SCAN+rVV10": -0.13, "rev-vdW-DF2": -0.11, "RPBE-D3": -0.13}, {"member": "HF", "note": "0.8 per nm²; no bond to the surface; its class is unchecked against measurements", "r²SCAN+rVV10": -0.15, "rev-vdW-DF2": -0.13, "RPBE-D3": -0.16}], "agreement": {"margin": 0.05, "all methods": {"on_each_member's_sign": {"agree": 4, "disagree": 0}, "on_each_pair's_order": {"agree": 0, "disagree": 0, "too_close_to_tell": 6}}, "rev-vdW-DF2 against r²SCAN+rVV10": {"on_each_member's_sign": {"agree": 4, "disagree": 0}, "on_each_pair's_order": {"agree": 0, "disagree": 0, "too_close_to_tell": 6}, "mean_difference": 0.0125, "mean_absolute_difference_as_percent_of_the_mean_size": 9.1, "mean_absolute_difference_in_changes_between_members_as_percent_of_their_mean_size": null}, "RPBE-D3 against r²SCAN+rVV10": {"on_each_member's_sign": {"agree": 4, "disagree": 0}, "on_each_pair's_order": {"agree": 0, "disagree": 0, "too_close_to_tell": 6}, "mean_difference": -0.005, "mean_absolute_difference_as_percent_of_the_mean_size": 3.6, "mean_absolute_difference_in_changes_between_members_as_percent_of_their_mean_size": null}}}]}